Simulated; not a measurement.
{"formula": "Fr3LiPb4", "space_group": "Cmcm", "property": "orbital make-up of the electronic states", "method": {"name": "r²SCAN, with Löwdin's projections of the states", "program": "our DFT code", "known_error": "In our tests on 61 crystals, our DFT code and VASP agreed within 0.05 eV on a centre and 1 point on a share nine times in ten, but another choice of orbitals often changes a share by 10 to 60% of itself, and typically moves a centre by 0.1 eV, or by 0.3 for an early metal's d and 0.7 for a metal's p."}, "notes": ["Our DFT code projects the states on free atoms' orbitals, made orthogonal by Löwdin's method, and our own script averages over energy, so counts and shares are approximate.", "A shell's centre is the mean energy of the middle 80% of its filled states, over all its element's atoms, and its marks are the means around their 10% and 90% points. Its count includes its share of the bonds, so a formally empty shell has one too.", "Energies are from the valence-band top, and states are counted down to −17 eV. A shell may have gaps between its marks, so its centre is a mean and needn't be a level. Weight in a distant band can pull a mark far out, and the centre too.", "The shares of the highest filled and the lowest empty state are means over any states that are degenerate with them. Those within 0.3 eV can differ, since a flatter band nearby can outweigh that state.", "The rest of the states lies in shells that aren't named, such as most elements' outer s, or in no orbital, as between the atoms. Most metals' empty p shells aren't projected on, so their neighbours' counts and shares take in part of that weight.", "These states are calculated without spin–orbit coupling, which would split Pb 6p.", "The remaining notes are on the crystal's structure and ground state.", "Nearly all the compounds of Fr from which the hull is built are copies of like elements' compounds, so a missing competing phase is likelier than usual."], "caution": "The crystal's structure or ground state is in some doubt; see the notes after the results.", "structure": {"cell": {"a": 7.596, "b": 17.251, "c": 10.941}, "sites": [["Fr", "4c", 0, 0.2226, 0.25], ["Fr", "8f", 0, 0.3843, 0.5467], ["Li", "4a", 0, 0, 0], ["Pb", "8f", 0, 0.1599, 0.6108], ["Pb", "8g", 0.2071, 0.9679, 0.25]], "relaxed_in": "r²SCAN", "starting_structure": "a guess, made by putting other elements into another crystal's structure, with its cell estimated from like compounds, by learned potentials and a fit to DFT's volumes"}, "values": {"filled_shells": {"Pb 6s": {"electrons_per_atom": 1.7, "centre_eV": -7.83, "lower_mark_eV": -10.4, "upper_mark_eV": -5.7}, "Pb 6p": {"electrons_per_atom": 2.9, "centre_eV": -1.35, "lower_mark_eV": -5.8, "upper_mark_eV": -0.4}}, "shares_within_0.3_eV_of_the_valence_band_top_percent": {"Pb 6p": 92, "Pb 6s": 1, "the rest": 7}, "shares_within_0.3_eV_of_the_conduction_band_bottom_percent": {"Pb 6p": 53, "Pb 6s": 8, "the rest": 39}, "shares_of_the_highest_filled_state_percent": {"Pb 6p": 93, "Pb 6s": 2, "the rest": 6}, "shares_of_the_lowest_empty_state_percent": {"Pb 6p": 71, "the rest": 29}}, "ground_state": {"method": "r²SCAN", "program": "our DFT code", "energy_above_hull_meV_per_atom": 0, "magnetic_order": "none"}, "notes_on_the_results": {"notes": ["The remaining notes are on the crystal's structure and ground state.", "Spin–orbit coupling narrows the gap in r²SCAN little, if at all. In our tests on such compounds of Pb, Bi or Po, that gap was typically 20 to 30% narrower than HSE06's, which may itself be too wide."]}, "run_times": {"this_property": ["Our DFT code, r²SCAN single point with density of states (16 atoms, 75 k-points, 320-point k-mesh for the density of states): 73 s on 16 vCPUs (Intel Xeon)."]}}